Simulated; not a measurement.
{"formula": "Li4MgGe2S7", "space_group": "Cc", "property": "band gap", "method": {"name": "HSE06, without phonons or spin–orbit coupling, but for the values that name the coupling", "program": "dft", "known_error": "In our tests on 150 semiconductors to which it gave 1 to 4 eV, HSE06 missed the measured gap by 0.3 eV on average, and was up to about 1 eV too narrow in ionic ones."}, "notes": ["HSE06's band edges were sought on its k-mesh, at points where the ground state's bands lie at or near their edges, and where its own levels pointed to a narrower gap. So a place that symmetry doesn't fix is usually taken from those bands, and is only rough.", "Coordinates of k are in the reciprocal axes of the conventional cell."], "structure": {"cell": {"a": 16.782, "b": 6.806, "c": 10.123, "beta": 93.76}, "sites": [["Li", "4a", 0, 0.1635, 0], ["Li", "4a", 0.0659, 0.3153, 0.3617], ["Li", "4a", 0.2109, 0.3316, 0.0769], ["Li", "4a", 0.3545, 0.3285, 0.7753], ["Mg", "4a", 0.2815, 0.1378, 0.4216], ["Ge", "4a", 0.1402, 0.1622, 0.703], ["Ge", "4a", 0.4273, 0.1763, 0.1341], ["S", "4a", 0.036, 0.3317, 0.786], ["S", "4a", 0.107, 0.1436, 0.1698], ["S", "4a", 0.1762, 0.3264, 0.5274], ["S", "4a", 0.2363, 0.1948, 0.8629], ["S", "4a", 0.3288, 0.3228, 0.2313], ["S", "4a", 0.3961, 0.1332, 0.5888], ["S", "4a", 0.4551, 0.3344, 0.9571]], "relaxed_in": "r²SCAN", "starting_structure": "a guess, made by putting other elements into another crystal's structure, and relaxing or resizing it with learned potentials"}, "values": {"band_gap_eV": 3.84, "gap_type": "indirect", "valence_top_at": "Γ", "conduction_bottom_at": "near k = (0.41, 0.38, −0.35)", "least_direct_gap_eV": 3.96, "least_direct_gap_at": "Γ", "band_gap_with_spin_orbit_eV": 3.83}, "measured": ["Measured on Li4MgGe2S7 (monoclinic): band gap 4.12 eV."], "ground_state": {"method": "r²SCAN", "program": "dft", "energy_above_hull_meV_per_atom": 0, "band_gap_eV": 3.13, "magnetic_order": "none"}, "notes_on_the_results": {"notes": ["The gap with spin–orbit coupling is HSE06's, less the 0.01 eV that the coupling takes from the gap in r²SCAN on this structure."]}, "run_times": {"this_property": ["HSE06 single point with band energies (28 atoms, 12 k-points, bands at 6 k-points): 75 s on 16 vCPUs (Intel Xeon).", "r²SCAN+SOC single point with band energies (28 atoms, 24 k-points, with a search for the band edges over many further k-points): 2.3 min on 16 vCPUs (Intel Xeon).", "Together these used 57 vCPU-minutes.", "Of these, the runs added for a study of the band edges with spin–orbit coupling (methods run: r²SCAN+SOC) used 37 vCPU-minutes.", "A calculation may also rest on runs that weren't added for it."]}}